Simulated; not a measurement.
{"formula": "La3BiO3", "space_group": "C2/m", "property": "Seebeck coefficient against doping and temperature", "of": {"carriers": "electrons"}, "method": {"name": "Boltzmann equation at a constant relaxation time, on HSE06's bands with spin–orbit coupling, as our own script fitted them to its levels and r²SCAN's", "program": "The DFT code and BoltzTraP2 26.3.1", "known_error": "In our tests on 16 doped crystals with gaps under 1 eV in r²SCAN, it missed 66 measured coefficients by 20 μV/K in the median, and nine in ten by under 70."}, "notes": ["BoltzTraP2 interpolated the bands from 689 k-points that symmetry leaves distinct, and misses further points near the edges by about 3 meV.", "Each mass is that of one parabolic band with as many electrons and the same conductivity or Seebeck coefficient. Those are of the electrons alone, and count the undoped crystal's own among them.", "The values without an axis are for grains of all orientations side by side. In so low a symmetry the axes are the conductivity's principal ones, which are found anew at each doping and temperature.", "While one sign of carrier conducts, the coefficient depends on how the relaxation time changes with energy, and not on its length. The second set of values has scattering in proportion to the density of states, which in doped crystals missed measurements by more, nearly always falling short, and sometimes had the wrong sign.", "The highest power factor is sought among the dopings of 10¹⁷ to 10²¹ per cm³ that give the coefficient the carriers' own sign, and leave the Fermi level within 0.5 eV of the gap.", "Doping only moves the Fermi level in the static crystal's bands, which is crude at 10²¹ per cm³. Phonon drag and polarons are left out, and whether the crystal can be so doped or so heated isn't calculated.", "The remaining notes are on the crystal's structure and ground state.", "With spin–orbit coupling a gap in r²SCAN is usually too narrow, so it needn't be nearer the real one than the gap without."], "caution": "Some of these results are doubtful; see the notes after them.", "values": {"net_doping_per_cm3": [1e+18, 1e+19, 1e+20, 1e+21], "seebeck_coefficient_microvolt_per_K": {"300 K": [-565, -368, -188, -70], "600 K": [-679, -485, -292, -127], "900 K": [195, -490, -350, -167]}, "seebeck_coefficient_with_scattering_by_density_of_states_microvolt_per_K": {"300 K": [-489, -293, -110, 0], "600 K": [-583, -395, -201, -41], "900 K": [453, -311, -265, -91]}, "seebeck_coefficient_by_axis_microvolt_per_K": {"best conducting": {"300 K": [-554, -357, -172, -57], "600 K": [-664, -466, -273, -112], "900 K": [528, -528, -336, -156]}, "second": {"300 K": [-575, -379, -200, -73], "600 K": [-692, -495, -301, -130], "900 K": [-572, -549, -356, -170]}, "third": {"300 K": [-590, -394, -218, -90], "600 K": [-700, -518, -324, -148], "900 K": [-582, -364, -371, -183]}}, "conductivity_over_relaxation_time_1e18_per_ohm_m_s": {"300 K": [0.031, 0.3, 2.9, 18], "600 K": [0.02, 0.2, 1.9, 14], "900 K": [0.06, 0.15, 1.4, 11]}, "conductivity_over_relaxation_time_by_axis_1e18_per_ohm_m_s": {"best conducting": {"300 K": [0.054, 0.53, 4.9, 25], "600 K": [0.031, 0.31, 2.9, 19], "900 K": [0.13, 0.2, 1.9, 15]}, "second": {"300 K": [0.023, 0.23, 2.2, 16], "600 K": [0.017, 0.17, 1.6, 13], "900 K": [0.034, 0.12, 1.2, 9.9]}, "third": {"300 K": [0.015, 0.15, 1.5, 14], "600 K": [0.013, 0.13, 1.3, 11], "900 K": [0.021, 0.12, 1.0, 8.9]}}, "undoped_seebeck_coefficient_microvolt_per_K": {"600 K": 521, "900 K": 424}, "undoped_seebeck_coefficient_with_scattering_by_density_of_states_microvolt_per_K": {"600 K": 696, "900 K": 523}, "undoped_seebeck_coefficient_by_axis_microvolt_per_K": {"best conducting": {"600 K": 816, "900 K": 593}, "second": {"600 K": -562, "900 K": -437}, "third": {"600 K": -576, "900 K": -455}}, "undoped_conductivity_over_relaxation_time_1e18_per_ohm_m_s": {"600 K": 0.0022, "900 K": 0.078}, "undoped_conductivity_over_relaxation_time_by_axis_1e18_per_ohm_m_s": {"best conducting": {"600 K": 0.0052, "900 K": 0.2}, "second": {"600 K": 0.0009, "900 K": 0.024}, "third": {"600 K": 0.0005, "900 K": 0.014}}, "undoped_carriers_of_each_sign_per_cm3": {"600 K": 2.2e+16, "900 K": 9.2e+17}, "fermi_level_above_the_conduction_band_bottom_eV": {"300 K": [-0.1, -0.04, 0.03, 0.14], "600 K": [-0.28, -0.16, -0.04, 0.11], "900 K": [-0.46, -0.32, -0.14, 0.06]}, "conductivity_mass_in_electron_masses": {"300 K": [0.92, 0.93, 0.99, 1.5], "600 K": [1.4, 1.4, 1.5, 2.0], "900 K": [2.0, 2.0, 2.1, 2.5]}, "seebeck_mass_in_electron_masses": {"300 K": [1.7, 1.8, 1.9, 2.4], "600 K": [2.2, 2.2, 2.2, 2.4], "900 K": [2.3, 2.3, 2.4, 2.4]}, "highest_power_factor_over_relaxation_time_1e10_W_per_m_K2_s": {"300 K": 11, "600 K": 24, "900 K": 32}, "doping_at_that_power_factor_per_cm3": {"300 K": 3e+20, "600 K": 6e+20, "900 K": 9e+20}, "seebeck_coefficient_at_that_power_factor_microvolt_per_K": {"300 K": -117, "600 K": -164, "900 K": -179}, "gap_of_these_bands_eV": 0.89}, "structure": {"cell": {"a": 13.943, "b": 4.163, "c": 12.409, "beta": 118.79}, "sites": [["La", "4i", 0.1207, 0, 0.4427], ["La", "4i", 0.1285, 0, 0.9021], ["La", "4i", 0.3492, 0, 0.7954], ["Bi", "4i", 0.3768, 0, 0.3171], ["O", "4i", 0.0631, 0, 0.2009], ["O", "4i", 0.3105, 0, 0.5898], ["O", "4i", 0.341, 0, 0.9888]], "relaxed_in": "r²SCAN", "starting_structure": "a guess, made by putting other elements into another crystal's structure, and relaxing or resizing it with learned potentials"}, "ground_state": {"method": "r²SCAN", "program": "dft", "energy_above_hull_meV_per_atom": 0, "magnetic_order": "none"}, "notes_on_the_results": {"notes": ["The bands are r²SCAN's, corrected by a fit to HSE06's own levels at 53 k-points. Near the edges the fit misses a point that is left out of it by about 16 meV, on average.", "The bands have a gap of 0.89 eV, against a gap of 0.68 eV in r²SCAN with spin–orbit coupling. HSE06 was made self-consistent on a thin k-mesh, which can widen a narrow gap by about 0.05 eV. HSE06 places f bands only roughly, so these results would be unreliable if the narrow f bands of La lay near a band edge, which this calculation doesn't tell.", "Within 0.3 eV of their bottom, the conduction bands have minima at a point near k = (0.99, 0.24, 0.01) (2 valleys), at a point near k = (0.01, 0.41, 0.01) (2 valleys, 0.16 eV higher), at the zone-boundary point k = (1, 0, 0) (one valley, 0.18 eV higher), at a point near k = (0.81, 0.29, 0.14) (2 valleys, 0.24 eV higher) and further off at other points. Here k is in the reciprocal axes of the conventional cell. Near the conduction band's bottom the fit misses one of HSE06's own levels by 42 meV, so a valley there may be only the fit's, and the electrons' masses and coefficients may be well off. Valleys with a barrier of under 15 meV between them count as one.", "The undoped crystal's own electrons and holes change the coefficient by 10 μV/K or more up to 10¹⁹ per cm³ at 900 K, and the second set's often at heavier doping and lower temperature too. Those values, of which some even have their sign reversed, hang on the gap, and on giving electrons and holes the same relaxation time.", "The undoped values hang on the gap, and the coefficient above all on the assumption that electrons and holes have the same relaxation time. At 600 K they hold only for a perfect crystal, since a real one's defects can outnumber so few carriers. At 300 K the gap is too wide for the sums to give them.", "The remaining notes are on the crystal's structure and ground state.", "At its size, the gap in r²SCAN is typically 20 to 40% too narrow, by our tests, and can be under half the real one."]}, "run_times": {"this_property": ["r²SCAN+SOC single point with band energies, 12 runs (14 atoms, 81 k-points): from 24 s (bands at 11 k-points) to 1.7 min (bands at 80 k-points) on 16 vCPUs (AMD EPYC), summing to 11 min.", "Gaussian-process model of a hybrid's correction to the bands, 4 runs: 2 to 4 s each on 4 vCPUs (AMD EPYC), summing to 13 s.", "HSE06+SOC single point with band energies, 4 runs (14 atoms, 24 k-points, light settings): from 1.8 min (bands at 9 k-points) to 2.7 min (bands at 12 k-points) on 32 vCPUs (AMD EPYC), summing to 8.5 min.", "BoltzTraP2, band interpolation and Boltzmann transport (14 atoms, 10 bands, 689 irreducible k-points): 15 s on 4 vCPUs (AMD EPYC).", "BoltzTraP2, band interpolation and search for valleys (14 atoms, 10 bands, 689 irreducible k-points): 13 s on 4 vCPUs (AMD EPYC).", "Together these used 7.5 vCPU-hours."]}}